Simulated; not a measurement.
{"formula": "La5InTe8", "space_group": "I-4", "property": "band gap", "method": {"name": "HSE06, without phonons or spin–orbit coupling, but for the values that name the coupling", "program": "dft", "known_error": "In our tests on 150 semiconductors to which it gave 1 to 4 eV, HSE06 missed the measured gap by 0.3 eV on average, and was up to about 1 eV too narrow in ionic ones."}, "notes": ["HSE06's band edges were sought on its k-mesh, at points where the ground state's bands lie at or near their edges, and where its own levels pointed to a narrower gap. So a place that symmetry doesn't fix is usually taken from those bands, and is only rough.", "The change that spin–orbit coupling makes to the gap is from HSE06 made self-consistent with it.", "Coordinates of k are in the reciprocal axes of the conventional cell."], "structure": {"cell": {"a": 9.718, "c": 9.682}, "sites": [["La", "2a", 0, 0, 0], ["La", "8g", 0.1297, 0.2473, 0.6214], ["In", "2c", 0, 0.5, 0.25], ["Te", "8g", 0.0753, 0.3223, 0.9421], ["Te", "8g", 0.0769, 0.1697, 0.2981]], "relaxed_in": "r²SCAN+rVV10", "starting_structure": "a guess, made by putting other elements into another crystal's structure, and relaxing or resizing it with learned potentials"}, "values": {"band_gap_eV": 1.12, "gap_type": "indirect", "valence_top_at": "zone-boundary point k = (0.5, 0.5, 0)", "conduction_bottom_at": "Γ", "least_direct_gap_eV": 1.52, "least_direct_gap_at": "near k = (0.45, 0.43, 0)", "band_gap_with_spin_orbit_eV": 1.1, "least_direct_gap_with_spin_orbit_eV": 1.48}, "ground_state": {"method": "r²SCAN+rVV10", "program": "dft", "energy_above_hull_meV_per_atom": 20, "band_gap_eV": 0.88, "band_gap_with_spin_orbit_eV": 0.86, "magnetic_order": "none"}, "run_times": {"this_property": ["HSE06 single point with band energies, 2 runs (14 atoms, bands at 1 k-point): 48 s (2×2×2 k-mesh) and 90 s (32 k-points) on 16 vCPUs.", "HSE06+SOC single point with band energies (14 atoms, 2×2×2 k-mesh, bands at 1 k-point): 2.4 min on 32 vCPUs (AMD EPYC).", "Together these used 1.9 vCPU-hours."]}}